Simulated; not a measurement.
{"series": "Ordered monolayers: Si–H* + R–CH=CH₂ → Si–CH₂CH₂R*; Si(100)-(2×1), with one H on each dimer atom; 3.38 molecules per nm²", "what_changes": "the tail", "about": "These values are gathered from the members' own records, and the series may have further members that aren't given here. A pair of members is compared in the methods that have both. The methods disagree on it if two put it in opposite orders, each by more than any stated margin, and it's otherwise too close to tell if one is within that margin. Signs are counted likewise. A percentage is null where the mean size is within the margin. Agreement between methods doesn't show that they're right.", "quantities": [{"quantity": "the energy of the equation, per molecule, in eV", "methods_and_checks": ["Plane-wave PAW DFT in VASP 6.6.1, at 0 K with no vibrations. rev-vdW-DF2 relaxed the structures, and r²SCAN+rVV10, optB88-vdW and BEEF-vdW are single points on those. These calculations missed our marks against measured monolayers, as their changes of work function are off by 69 to 87%, mostly too negative, and their energies are unchecked. A second, harder search of 55 random layers found a packing over 0.1 eV lower for 3 of them, by up to 0.3 eV (16%). It moved their changes of work function, which depend strongly on the packing, by about 0.14 eV (12%) on average, and by up to 1.6 eV."], "members": [{"member": "R = ethyl", "rev-vdW-DF2": -1.56, "r²SCAN+rVV10": -1.65, "optB88-vdW": -1.62, "BEEF-vdW": -1.27}, {"member": "R = butyl", "rev-vdW-DF2": -1.71, "r²SCAN+rVV10": -1.79, "optB88-vdW": -1.84, "BEEF-vdW": -1.37}, {"member": "R = 1H,1H,2H,2H-perfluorohexyl", "rev-vdW-DF2": -1.87, "r²SCAN+rVV10": -2.04, "optB88-vdW": -2.16, "BEEF-vdW": -1.69}, {"member": "R = pentafluorophenyl", "rev-vdW-DF2": -1.76, "r²SCAN+rVV10": -1.88, "optB88-vdW": -1.94, "BEEF-vdW": -1.67}, {"member": "R = phenyl", "rev-vdW-DF2": -1.6, "r²SCAN+rVV10": -1.67, "optB88-vdW": -1.7, "BEEF-vdW": -1.42}, {"member": "R = benzyl", "rev-vdW-DF2": -1.82, "r²SCAN+rVV10": -1.9, "optB88-vdW": -1.97, "BEEF-vdW": -1.6}, {"member": "R = octyl", "rev-vdW-DF2": -2.04, "r²SCAN+rVV10": -2.13, "optB88-vdW": -2.32, "BEEF-vdW": -1.58}, {"member": "R = 1H,1H,2H,2H-perfluorodecyl", "rev-vdW-DF2": -2.13, "r²SCAN+rVV10": -2.36, "optB88-vdW": -2.64, "BEEF-vdW": -2.15}, {"member": "R = 11-aminoundecyl", "rev-vdW-DF2": -2.44, "r²SCAN+rVV10": -2.55, "optB88-vdW": -2.85, "BEEF-vdW": -1.84}, {"member": "R = undec-10-enyl", "rev-vdW-DF2": -2.27, "r²SCAN+rVV10": -2.38, "optB88-vdW": -2.64, "BEEF-vdW": -1.73}, {"member": "R = undecyl", "rev-vdW-DF2": -2.29, "r²SCAN+rVV10": -2.38, "optB88-vdW": -2.66, "BEEF-vdW": -1.72}, {"member": "R = 12,12,12-trifluorododecyl", "rev-vdW-DF2": -2.38, "r²SCAN+rVV10": -2.45, "optB88-vdW": -2.81, "BEEF-vdW": -2.08}, {"member": "R = biphenyl-4-yl", "rev-vdW-DF2": -1.94, "r²SCAN+rVV10": -2.02, "optB88-vdW": -2.2, "BEEF-vdW": -1.6}, {"member": "R = dodecyl", "rev-vdW-DF2": -2.39, "r²SCAN+rVV10": -2.49, "optB88-vdW": -2.81, "BEEF-vdW": -1.77}, {"member": "R = octadecyl", "rev-vdW-DF2": -2.9, "r²SCAN+rVV10": -3.0, "optB88-vdW": -3.53, "BEEF-vdW": -2.11}], "agreement": {"margin": 0.1, "all methods": {"on_each_member's_sign": {"agree": 15, "disagree": 0}, "on_each_pair's_order": {"agree": 69, "disagree": 5, "too_close_to_tell": 31}}, "r²SCAN+rVV10 against rev-vdW-DF2": {"on_each_member's_sign": {"agree": 15, "disagree": 0}, "on_each_pair's_order": {"agree": 87, "disagree": 0, "too_close_to_tell": 18}, "mean_difference": -0.106, "mean_absolute_difference_as_percent_of_the_mean_size": 5.1, "mean_absolute_difference_in_changes_between_members_as_percent_of_their_mean_size": 9.5}, "optB88-vdW against rev-vdW-DF2": {"on_each_member's_sign": {"agree": 15, "disagree": 0}, "on_each_pair's_order": {"agree": 90, "disagree": 0, "too_close_to_tell": 15}, "mean_difference": -0.306, "mean_absolute_difference_as_percent_of_the_mean_size": 14.8, "mean_absolute_difference_in_changes_between_members_as_percent_of_their_mean_size": 44.2}, "BEEF-vdW against rev-vdW-DF2": {"on_each_member's_sign": {"agree": 15, "disagree": 0}, "on_each_pair's_order": {"agree": 70, "disagree": 5, "too_close_to_tell": 30}, "mean_difference": 0.367, "mean_absolute_difference_as_percent_of_the_mean_size": 17.8, "mean_absolute_difference_in_changes_between_members_as_percent_of_their_mean_size": 61.0}}}, {"quantity": "the change of work function, in eV", "methods_and_checks": ["Plane-wave PAW DFT in VASP 6.6.1, at 0 K with no vibrations. rev-vdW-DF2 relaxed the structures, and r²SCAN+rVV10, optB88-vdW and BEEF-vdW are single points on those. These calculations missed our marks against measured monolayers, as their changes of work function are off by 69 to 87%, mostly too negative, and their energies are unchecked. A second, harder search of 55 random layers found a packing over 0.1 eV lower for 3 of them, by up to 0.3 eV (16%). It moved their changes of work function, which depend strongly on the packing, by about 0.14 eV (12%) on average, and by up to 1.6 eV."], "members": [{"member": "R = ethyl", "rev-vdW-DF2": -0.69, "r²SCAN+rVV10": -0.68, "optB88-vdW": -0.68, "BEEF-vdW": -0.69}, {"member": "R = butyl", "rev-vdW-DF2": -0.7, "r²SCAN+rVV10": -0.7, "optB88-vdW": -0.7, "BEEF-vdW": -0.7}, {"member": "R = 1H,1H,2H,2H-perfluorohexyl", "rev-vdW-DF2": 0.58, "r²SCAN+rVV10": 0.6, "optB88-vdW": 0.59, "BEEF-vdW": 0.59}, {"member": "R = pentafluorophenyl", "rev-vdW-DF2": 0.87, "r²SCAN+rVV10": 0.87, "optB88-vdW": 0.89, "BEEF-vdW": 0.89}, {"member": "R = phenyl", "rev-vdW-DF2": -0.48, "r²SCAN+rVV10": -0.47, "optB88-vdW": -0.48, "BEEF-vdW": -0.47}, {"member": "R = benzyl", "rev-vdW-DF2": -0.55, "r²SCAN+rVV10": -0.55, "optB88-vdW": -0.55, "BEEF-vdW": -0.54}, {"member": "R = octyl", "rev-vdW-DF2": -0.71, "r²SCAN+rVV10": -0.7, "optB88-vdW": -0.71, "BEEF-vdW": -0.71}, {"member": "R = 1H,1H,2H,2H-perfluorodecyl", "rev-vdW-DF2": 0.66, "r²SCAN+rVV10": 0.68, "optB88-vdW": 0.67, "BEEF-vdW": 0.67}, {"member": "R = 11-aminoundecyl", "rev-vdW-DF2": -1.39, "r²SCAN+rVV10": -1.39, "optB88-vdW": -1.38, "BEEF-vdW": -1.37}, {"member": "R = undec-10-enyl", "rev-vdW-DF2": -0.54, "r²SCAN+rVV10": -0.52, "optB88-vdW": -0.53, "BEEF-vdW": -0.54}, {"member": "R = undecyl", "rev-vdW-DF2": -0.62, "r²SCAN+rVV10": -0.62, "optB88-vdW": -0.62, "BEEF-vdW": -0.63}, {"member": "R = 12,12,12-trifluorododecyl", "rev-vdW-DF2": 0.5, "r²SCAN+rVV10": 0.52, "optB88-vdW": 0.51, "BEEF-vdW": 0.51}, {"member": "R = biphenyl-4-yl", "rev-vdW-DF2": -0.57, "r²SCAN+rVV10": -0.56, "optB88-vdW": -0.57, "BEEF-vdW": -0.56}, {"member": "R = dodecyl", "rev-vdW-DF2": -0.71, "r²SCAN+rVV10": -0.71, "optB88-vdW": -0.71, "BEEF-vdW": -0.72}, {"member": "R = octadecyl", "rev-vdW-DF2": -0.71, "r²SCAN+rVV10": -0.71, "optB88-vdW": -0.71, "BEEF-vdW": -0.71}], "agreement": {"margin": 0.3, "all methods": {"on_each_member's_sign": {"agree": 15, "disagree": 0}, "on_each_pair's_order": {"agree": 55, "disagree": 0, "too_close_to_tell": 50}}, "r²SCAN+rVV10 against rev-vdW-DF2": {"on_each_member's_sign": {"agree": 15, "disagree": 0}, "on_each_pair's_order": {"agree": 55, "disagree": 0, "too_close_to_tell": 50}, "mean_difference": 0.008, "mean_absolute_difference_as_percent_of_the_mean_size": 1.2, "mean_absolute_difference_in_changes_between_members_as_percent_of_their_mean_size": 1.4}, "optB88-vdW against rev-vdW-DF2": {"on_each_member's_sign": {"agree": 15, "disagree": 0}, "on_each_pair's_order": {"agree": 55, "disagree": 0, "too_close_to_tell": 50}, "mean_difference": 0.00533, "mean_absolute_difference_as_percent_of_the_mean_size": 0.8, "mean_absolute_difference_in_changes_between_members_as_percent_of_their_mean_size": 1.0}, "BEEF-vdW against rev-vdW-DF2": {"on_each_member's_sign": {"agree": 15, "disagree": 0}, "on_each_pair's_order": {"agree": 55, "disagree": 0, "too_close_to_tell": 50}, "mean_difference": 0.00533, "mean_absolute_difference_as_percent_of_the_mean_size": 1.2, "mean_absolute_difference_in_changes_between_members_as_percent_of_their_mean_size": 1.5}}}]}